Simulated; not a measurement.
{"series": "Adsorption of the disubstituted silanes, SiH2X2, on amorphous Al₂O₃ with 7.2 OH per nm²", "what_changes": "the group X", "about": "These values are gathered from the members' own records, and the series may have further members that aren't given here. A pair of members is compared in the methods that have both. The methods disagree on it if two put it in opposite orders, each by more than any stated margin, and it's otherwise too close to tell if one is within that margin. Signs are counted likewise. A percentage is null where the mean size is within the margin. Agreement between methods doesn't show that they're right.", "quantities": [{"quantity": "adsorption energy, in eV", "methods_and_checks": ["Plane-wave PAW DFT, with one adsorbate in a periodic slab's cell. A learned potential proposed the poses, r²SCAN+rVV10 relaxed the best, and the other functionals took its lowest structure, which they relaxed again on metals and left as it was elsewhere, so another form may be lower in them. Each value is for the lowest structure found in which the adsorbate stays whole, counted from the clean slab and the free adsorbate, and is negative for binding. A member that reacted in every start, or in effect in its lowest structure, is missing. Reactions weren't searched for and no barrier was calculated, so a member with no remark on a lower product may be only metastable too. Members can also differ in their cell, as each one's coverage shows, and unlike surfaces in their slab's thickness and in how fully they're ended."], "members": [{"member": "SiH2Cl2", "note": "0.9 per nm²; Si bonded to the surface's O at 1.87 Å, hydrogen-bonded, with 1 O–H bond of the slab opened; counted from a metastable form of the clean slab; its class is unchecked against measurements", "r²SCAN+rVV10": -1.12, "rev-vdW-DF2": -0.94, "RPBE-D3": -0.93, "HSE06-D3": -1.24, "ωB97M-V": -1.15}, {"member": "SiH2I2", "note": "0.9 per nm²; Si bonded to the surface's O at 1.80 Å, hydrogen-bonded, with 1 I–Si bond much stretched, with 1 O–H bond of the slab opened; counted from a metastable form of the clean slab; its class is unchecked against measurements; its own record has a doubt", "r²SCAN+rVV10": -1.36, "rev-vdW-DF2": -1.15, "RPBE-D3": -1.14, "HSE06-D3": -1.6, "ωB97M-V": -1.44}, {"member": "SiH2(NMe2)2", "note": "0.9 per nm²; N bonded to the surface's Al at 2.08 Å; counted from a metastable form of the clean slab; its class is unchecked against measurements", "r²SCAN+rVV10": -1.37, "rev-vdW-DF2": -1.24, "RPBE-D3": -1.3, "HSE06-D3": -1.4, "ωB97M-V": -1.51}, {"member": "SiH2(NEt2)2", "note": "0.5 per nm²; N bonded to the surface's Al at 2.10 Å; counted from a metastable form of the clean slab; its class is unchecked against measurements", "r²SCAN+rVV10": -1.31, "rev-vdW-DF2": -1.17, "RPBE-D3": -1.29, "HSE06-D3": -1.35, "ωB97M-V": -1.48}, {"member": "SiH2(NHtBu)2", "note": "0.5 per nm²; hydrogen-bonded; counted from a metastable form of the clean slab; its class is unchecked against measurements", "r²SCAN+rVV10": -1.26, "rev-vdW-DF2": -1.16, "RPBE-D3": -1.23, "HSE06-D3": -1.32, "ωB97M-V": -1.22}], "agreement": {"margin": 0.05, "all methods": {"on_each_member's_sign": {"agree": 5, "disagree": 0}, "on_each_pair's_order": {"agree": 5, "disagree": 3, "too_close_to_tell": 2}}, "rev-vdW-DF2 against r²SCAN+rVV10": {"on_each_member's_sign": {"agree": 5, "disagree": 0}, "on_each_pair's_order": {"agree": 6, "disagree": 0, "too_close_to_tell": 4}, "mean_difference": 0.152, "mean_absolute_difference_as_percent_of_the_mean_size": 11.8, "mean_absolute_difference_in_changes_between_members_as_percent_of_their_mean_size": 45.0}, "RPBE-D3 against r²SCAN+rVV10": {"on_each_member's_sign": {"agree": 5, "disagree": 0}, "on_each_pair's_order": {"agree": 5, "disagree": 1, "too_close_to_tell": 4}, "mean_difference": 0.106, "mean_absolute_difference_as_percent_of_the_mean_size": 8.3, "mean_absolute_difference_in_changes_between_members_as_percent_of_their_mean_size": 93.3}, "HSE06-D3 against r²SCAN+rVV10": {"on_each_member's_sign": {"agree": 5, "disagree": 0}, "on_each_pair's_order": {"agree": 6, "disagree": 0, "too_close_to_tell": 4}, "mean_difference": -0.098, "mean_absolute_difference_as_percent_of_the_mean_size": 7.6, "mean_absolute_difference_in_changes_between_members_as_percent_of_their_mean_size": 83.3}, "ωB97M-V against r²SCAN+rVV10": {"on_each_member's_sign": {"agree": 5, "disagree": 0}, "on_each_pair's_order": {"agree": 6, "disagree": 0, "too_close_to_tell": 4}, "mean_difference": -0.076, "mean_absolute_difference_as_percent_of_the_mean_size": 7.2, "mean_absolute_difference_in_changes_between_members_as_percent_of_their_mean_size": 88.3}}}]}